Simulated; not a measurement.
{"formula": "Ca2AuAl7", "space_group": "P4mm", "property": "Bader charges", "method": {"name": "r²SCAN, with Bader's analysis of the density", "program": "our DFT code", "known_error": "In our tests on over 100 crystals, our DFT code's and VASP's mean charges of an element differed by 0.01 e in the median, and by about 0.3 e at most, in perchlorates, where our DFT code's match a calculation with all the electrons."}, "notes": ["Sites are numbered by element in the order of the structure's list, and are given only where an element's atoms differ by 0.05 e or more.", "A Bader charge is not an oxidation state: in a salt it's usually smaller, and in an alloy it also counts how the atoms share the space.", "Our own script averages the atoms' charges, and gives any maximum of the density on a bond between two like atoms of a non-metal or metalloid to those atoms.", "Electrons between the atoms, as in an electride, count as an atom's unless the density has a maximum there.", "The values leave out spin–orbit coupling."], "structure": {"cell": {"a": 4.213, "c": 11.52}, "sites": [["Ca", "1a", 0, 0, 0], ["Ca", "1b", 0.5, 0.5, 0.4917], ["Au", "1a", 0, 0, 0.383], ["Al", "1a", 0, 0, 0.6004], ["Al", "1b", 0.5, 0.5, 0.1087], ["Al", "1b", 0.5, 0.5, 0.8854], ["Al", "2c", 0.5, 0, 0.2507], ["Al", "2c", 0.5, 0, 0.7444]], "relaxed_in": "r²SCAN", "starting_structure": "a guess, made by putting other elements into another crystal's structure, and relaxing or resizing it with learned potentials"}, "values": {"mean_charges_e": {"Ca": 1.38, "Au": -3.03, "Al": 0.04}, "charges_of_unlike_sites_e": {"Ca1": 1.36, "Ca2": 1.41, "Al1": 0.19, "Al2": -0.69, "Al3": -1.06, "Al4": 0.98, "Al5": -0.06}, "mean_basin_volumes_Å3": {"Ca": 14.6, "Au": 37.5, "Al": 19.7}}, "ground_state": {"method": "r²SCAN", "program": "our DFT code", "energy_above_hull_meV_per_atom": 0, "magnetic_order": "none"}, "run_times": {"this_property": ["Our DFT code, r²SCAN single point with Bader charges (10 atoms, 432 k-points): 18 s on 4 vCPUs (AMD EPYC)."]}}